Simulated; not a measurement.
{"series": "Adsorption of compounds of Ru on amorphous Si₂N₂O with 1.7 NH₂, 3.4 OH and 3.4 NH per nm²", "what_changes": "the ligands", "about": "These values are gathered from the members' own records, and the series may have further members that aren't given here. A pair of members is compared in the methods that have both. The methods disagree on it if two put it in opposite orders, each by more than any stated margin, and it's otherwise too close to tell if one is within that margin. Signs are counted likewise. A percentage is null where the mean size is within the margin. Agreement between methods doesn't show that they're right.", "quantities": [{"quantity": "adsorption energy, in eV", "methods_and_checks": ["Plane-wave PAW DFT, with one adsorbate in a periodic slab's cell. A learned potential proposed the poses, r²SCAN+rVV10 relaxed the best, and the other functionals took its lowest structure, which they relaxed again on metals and left as it was elsewhere, so another form may be lower in them. Each value is for the lowest structure found in which the adsorbate stays whole, counted from the clean slab and the free adsorbate, and is negative for binding. A member that reacted in every start, or in effect in its lowest structure, is missing. Reactions weren't searched for and no barrier was calculated, so a member with no remark on a lower product may be only metastable too. Members can also differ in their cell, as each one's coverage shows, and unlike surfaces in their slab's thickness and in how fully they're ended."], "members": [{"member": "RuO4", "note": "0.8 per nm²; hydrogen-bonded; counted from a metastable form of the clean slab; the search also met a lower product of a reaction, at -0.80 eV in r²SCAN+rVV10; its class is unchecked against measurements; its own record has a doubt", "r²SCAN+rVV10": -0.57, "rev-vdW-DF2": -0.41, "RPBE-D3": -0.54, "HSE06-D3": -0.55}, {"member": "RuCp2", "note": "0.8 per nm²; no bond to the surface; counted from a metastable form of the clean slab; its class is unchecked against measurements", "r²SCAN+rVV10": -0.79, "rev-vdW-DF2": -0.66, "RPBE-D3": -0.77, "HSE06-D3": -0.83, "ωB97M-V": -0.85}, {"member": "Ru(chd)(CO)3", "note": "0.8 per nm²; no bond to the surface; counted from a metastable form of the clean slab; its class is unchecked against measurements", "r²SCAN+rVV10": -0.81, "rev-vdW-DF2": -0.71, "RPBE-D3": -0.81, "HSE06-D3": -0.89, "ωB97M-V": -0.87}, {"member": "RuCpEt(CO)2", "note": "0.8 per nm²; no bond to the surface; counted from a metastable form of the clean slab; its class is unchecked against measurements", "r²SCAN+rVV10": -0.84, "rev-vdW-DF2": -0.72, "RPBE-D3": -0.81, "HSE06-D3": -0.9, "ωB97M-V": -0.91}, {"member": "Ru(dmbd)(CO)3", "note": "0.8 per nm²; no bond to the surface; counted from a metastable form of the clean slab; its class is unchecked against measurements", "r²SCAN+rVV10": -0.84, "rev-vdW-DF2": -0.69, "RPBE-D3": -0.76, "HSE06-D3": -0.88, "ωB97M-V": -0.9}, {"member": "Ru(C6H6)(chd)", "note": "0.8 per nm²; no bond to the surface; counted from a metastable form of the clean slab; its class is unchecked against measurements", "r²SCAN+rVV10": -0.9, "rev-vdW-DF2": -0.78, "RPBE-D3": -0.85, "HSE06-D3": -1.0, "ωB97M-V": -1.0}, {"member": "Ru(EtCp)2", "note": "0.8 per nm²; no bond to the surface; counted from a metastable form of the clean slab; its class is unchecked against measurements", "r²SCAN+rVV10": -0.9, "rev-vdW-DF2": -0.76, "RPBE-D3": -0.89, "HSE06-D3": -0.96, "ωB97M-V": -0.98}, {"member": "Ru(EtCp)(dmpd)", "note": "0.8 per nm²; no bond to the surface; counted from a metastable form of the clean slab; its class is unchecked against measurements", "r²SCAN+rVV10": -0.97, "rev-vdW-DF2": -0.84, "RPBE-D3": -0.95, "HSE06-D3": -1.06, "ωB97M-V": -1.07}], "agreement": {"margin": 0.05, "all methods": {"on_each_member's_sign": {"agree": 8, "disagree": 0}, "on_each_pair's_order": {"agree": 17, "disagree": 0, "too_close_to_tell": 11}}, "rev-vdW-DF2 against r²SCAN+rVV10": {"on_each_member's_sign": {"agree": 8, "disagree": 0}, "on_each_pair's_order": {"agree": 19, "disagree": 0, "too_close_to_tell": 9}, "mean_difference": 0.131, "mean_absolute_difference_as_percent_of_the_mean_size": 15.9, "mean_absolute_difference_in_changes_between_members_as_percent_of_their_mean_size": 17.4}, "RPBE-D3 against r²SCAN+rVV10": {"on_each_member's_sign": {"agree": 8, "disagree": 0}, "on_each_pair's_order": {"agree": 19, "disagree": 0, "too_close_to_tell": 9}, "mean_difference": 0.03, "mean_absolute_difference_as_percent_of_the_mean_size": 3.6, "mean_absolute_difference_in_changes_between_members_as_percent_of_their_mean_size": 22.1}, "HSE06-D3 against r²SCAN+rVV10": {"on_each_member's_sign": {"agree": 8, "disagree": 0}, "on_each_pair's_order": {"agree": 21, "disagree": 0, "too_close_to_tell": 7}, "mean_difference": -0.0563, "mean_absolute_difference_as_percent_of_the_mean_size": 7.4, "mean_absolute_difference_in_changes_between_members_as_percent_of_their_mean_size": 33.4}, "ωB97M-V against r²SCAN+rVV10": {"on_each_member's_sign": {"agree": 7, "disagree": 0}, "on_each_pair's_order": {"agree": 14, "disagree": 0, "too_close_to_tell": 7}, "mean_difference": -0.0757, "mean_absolute_difference_as_percent_of_the_mean_size": 8.8, "mean_absolute_difference_in_changes_between_members_as_percent_of_their_mean_size": 28.2}}}]}